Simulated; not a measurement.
{"property": "nucleation of a metal on a surface: a small cluster", "metal": "Pd", "atoms": 2, "substrate": "Si(100)-(2×1), with one H on each dimer atom", "series": ["Pd clusters on Si(100)-(2×1), with one H on each dimer atom, by the number of atoms", "Clusters of 2 atoms on Si(100)-(2×1), with one H on each dimer atom, by the metal", "Clusters of 2 Pd atoms, by the substrate"], "slab": "The slab was cut from the bulk crystal, with 7 atomic layers and an H-capped back. The lowest 2 layers and their H are held. Its cell has 80 atoms. This is the flat monohydride, whereas a wafer that was last cleaned in HF is rougher and richer in H.", "method": "Plane-wave PAW DFT, with a dipole correction, a 2×2 k-mesh shifted off Γ and 0.03 eV of Gaussian smearing, from which the energies are extrapolated to none. r²SCAN+rVV10 (cutoff 510 eV) chose the structures. PBEsol (510 eV) and rev-vdW-DF2 (510 eV) relaxed those again wherever they give a value, with no wider search. All are on r²SCAN+rVV10's lattice. HSE06+D3(BJ) (510 eV) gives single points on r²SCAN+rVV10's structures. In the DFT code each final energy had a search for lower electronic states with collinear spins, which doesn't try every magnetic order. There is no spin–orbit, zero-point or thermal term, and no vibrations were calculated. The free atom is in each method's lowest state, which needn't be the real atom's.", "search": "The learned potentials PET-MAD-S v1.6.0 and PET-OMat-S v1.0.0 (with D3) and a third one relaxed 430 random, grown and altered starts, and any that split or came within 4.3 Å of its periodic image was dropped. r²SCAN+rVV10 at 450 eV on a 1×1 k-mesh shifted off Γ began to relax 8 of their low structures, and went on with 3, of which 2 had the full settings. A potential also chose some of the relaxations' steps, but every structure here ends on DFT's own forces (at most 0.06 eV/Å, or 0.08 in the other relaxed methods).", "definitions": "On the learned potentials most of this metal's clusters break bonds of this surface, so flat and heaped ones aren't compared. The energies are of the lowest structure that was met by relaxing clusters onto the surface, and include any reaction, so the binding against free atoms is only a lower bound. A positive binding is a gain.", "known_errors": "This method missed our own marks against measurements. In r²SCAN+rVV10, dimers' binding on metals had a median error of 47% (0.09 eV; always guessing the measured median gives 34%), too strong in 6 of 14, with the right sign in 10 of 11 changes over 0.1 eV. Lone atoms' binding, nearly all on metals, had a median error of 26% (0.53 eV; always guessing the measured median gives 15%), too strong in 21 of 26, with the right sign in 48 of 62 changes over 0.1 eV. Whether the flat cluster of six is the lower gave the observed wetting in 50 of 59 pairs, and wrongly said 'wets' in 9 and 'does not wet' in 0, while guessing that metals alone are wetted gets 50. No nitride, silica or passivated face was among these. A search of twice the effort from another seed, on 5 random pairs of this sort, ended over 0.1 eV lower for 3 of 10 structures and as much higher for 1 (by at most 0.6 eV, or 4% of that one's binding against free atoms).", "doubts": ["Bulk Pd is magnetic in r²SCAN+rVV10, which the real metal isn't.", "Some of these results are doubtful; see the notes after them."], "energies_eV": {"binding per atom, against lone adatoms": {"r²SCAN+rVV10": -0.05, "PBEsol": -0.11, "rev-vdW-DF2": -0.01, "HSE06+D3(BJ)": -0.05}, "energy per atom over the bulk metal": {"r²SCAN+rVV10": 0.43, "PBEsol": 0.2, "rev-vdW-DF2": 0.44}, "binding per atom, against free atoms": {"r²SCAN+rVV10": 4.01, "PBEsol": 4.24, "rev-vdW-DF2": 3.58, "HSE06+D3(BJ)": 3.59}}, "agreement_on_the_sign": {"binding per atom, against lone adatoms": "too close to tell, as a value is within 0.04 eV of zero"}, "structures_in_r²SCAN+rVV10": {"surface_cell_ang": [[10.87, 0.0], [0.0, 10.87]], "lowest": {"shape": "a line", "raised_atoms": 0, "distances_between_neighbours_ang": [2.97], "each_atom's_nearest_in_the_slab_ang": ["Si 2.33, Si 2.38, Si 2.43", "Si 2.40, Si 2.44, Si 2.48, Si 2.48, Si 2.51, Si 2.74"], "heights_over_the_clean_slab's_highest_atom_but_H_ang": [-0.52, -1.26], "largest_move_of_a_slab_atom_but_H_ang": 0.26, "bader_charge_e": -0.99, "atoms'_Hirshfeld_moments_muB": [0.0, 0.0], "moment_of_the_cell_muB": 0.0, "highest_filled_and_lowest_empty_level_on_the_mesh_from_the_vacuum_eV": [-4.86, -3.54], "binding_within_the_cluster_lifted_off_and_frozen_eV": 0.95, "binding_of_that_frozen_cluster_to_the_slab_eV": 7.08, "distance_to_its_periodic_image_ang": 8.6, "atoms_from_its_middle_ang": ["Pd -1.23 -0.74 0.37", "Pd 1.23 0.74 -0.37"], "nearest_slab_atoms_ang": ["Si -0.70 0.03 -1.76", "Si 0.93 -1.63 -0.12", "Si -2.04 1.44 -0.34", "Si 3.62 1.20 -0.26", "Si 2.16 2.70 -1.57", "Si 2.76 -0.65 1.06", "Si 0.80 1.34 -3.01", "Si -3.80 0.42 0.93", "Si -0.11 -3.39 1.03", "H -3.48 0.05 2.34", "H -0.51 -3.13 2.45", "H 2.49 -0.33 2.49"]}}, "states_in_HSE06+D3(BJ)": {"lowest": {"moment_of_the_cell_muB": 0.0, "highest_filled_and_lowest_empty_level_on_the_mesh_from_the_vacuum_eV": [-5.05, -3.34]}, "clean slab": {"band_edges_from_the_vacuum_on_a_2x2_mesh_through_Gamma_eV": [-5.43, -3.59]}}, "lone_adatom": {"binding_against_the_free_atom_eV": {"r²SCAN+rVV10": 4.06, "PBEsol": 4.35, "rev-vdW-DF2": 3.59, "HSE06+D3(BJ)": 3.63}, "in_r²SCAN+rVV10": {"each_atom's_nearest_in_the_slab_ang": ["Si 2.44, Si 2.44, Si 2.45, Si 2.45, Si 2.45, Si 2.70"], "heights_over_the_clean_slab's_highest_atom_but_H_ang": [-1.25], "largest_move_of_a_slab_atom_but_H_ang": 0.12, "bader_charge_e": -0.5, "atoms'_Hirshfeld_moments_muB": [0.0], "moment_of_the_cell_muB": 0.0, "highest_filled_and_lowest_empty_level_on_the_mesh_from_the_vacuum_eV": [-5.03, -3.57]}}, "free_atom's_unpaired_electrons": {"r²SCAN+rVV10": 0.0, "PBEsol": 0.0, "rev-vdW-DF2": 0.0, "HSE06+D3(BJ)": 0.0}, "bulk_metal_cohesive_energy_eV": {"r²SCAN+rVV10": 4.44, "PBEsol": 4.44, "rev-vdW-DF2": 4.02}, "clean_slab_in_r²SCAN+rVV10": {"band_edges_from_the_vacuum_on_a_2x2_mesh_through_Gamma_eV": [-5.19, -3.77]}, "notes_on_the_results": {"doubts": ["The lone adatom lies 1.2 Å below the slab's highest atom but H, and so in the surface or a hollow of it.", "An atom of the lowest cluster lies 1.3 Å below the slab's highest atom but H, and so in the surface or a hollow of it.", "On the learned potentials, bonds of the slab parted under 100% of the clusters of four that were let down on it. Such structures are many, so a lower one may well have been missed, for the lone adatom too."]}, "run_times": ["relaxations with a learned potential, and not DFT, 3 runs (81 to 82 atoms): 5 to 13 s each on one shared H100.", "search for a cluster's structures on the learned potential PET-MAD-S v1.6.0, 2 runs (81 to 82 atoms): 480 to 802 s each on 8 vCPUs (AMD EPYC).", "search for a cluster's structures on the learned potential PET-OMat-S v1.0.0, 2 runs (81 to 82 atoms): 188 to 355 s each on 8 vCPUs (Intel Xeon).", "r²SCAN+rVV10 points of a first look at a cluster, in the DFT code, 12 runs (81 to 82 atoms): 52 to 133 s each on 8 vCPUs (AMD EPYC, AMD EPYC 9755, Intel Xeon).", "r²SCAN+rVV10 points of a first look at a cluster (first steps chosen on PET-MAD-S v1.6.0, corrected to them), in the DFT code, 2 runs (81 to 82 atoms): 124 to 153 s each on 8 vCPUs (AMD EPYC 9755).", "r²SCAN+rVV10 points of a first look at a cluster (first steps chosen on PET-OMat-S v1.0.0, corrected to them), in the DFT code, 2 runs (81 to 82 atoms): 101 to 136 s each on 8 vCPUs (AMD EPYC 9755, Intel Xeon).", "r²SCAN+rVV10 points that relax a cluster, with the search for lower states (first steps chosen on PET-MAD-S v1.6.0, corrected to them), in the DFT code, 2 runs (81 to 82 atoms): 115 to 167 s each on 16 vCPUs (AMD EPYC, Intel Xeon).", "r²SCAN+rVV10 points that relax a cluster, with the search for lower states, in the DFT code, 2 runs (81 to 82 atoms): 109 to 111 s each on 16 vCPUs (AMD EPYC).", "PBEsol points that relax a cluster, with the search for lower states (first steps chosen on PET-MAD-S v1.6.0, corrected to them), in the DFT code, 2 runs (81 to 82 atoms): 71 to 88 s each on 16 vCPUs (AMD EPYC, Intel Xeon).", "rev-vdW-DF2 points that relax a cluster, with the search for lower states (first steps chosen on PET-MAD-S v1.6.0, corrected to them), in the DFT code, 2 runs (81 to 82 atoms): 73 to 76 s each on 16 vCPUs (AMD EPYC).", "HSE06+D3(BJ) single point of a cluster on its slab, with the search for lower states, in the DFT code, 2 runs (81 to 82 atoms): 29 to 31 s each on one H100.", "r²SCAN+rVV10 single points of a cluster lifted off its slab, with the search for lower states, in the DFT code (2 atoms): 58 s on 8 vCPUs (AMD EPYC 9755).", "r²SCAN+rVV10 relaxation of a clean slab (80 atoms): 55 s on 16 vCPUs (AMD EPYC).", "test of whether clusters break a slab's bonds, on the learned potential PET-MAD-S v1.6.0 (84 atoms): 302 s on 4 vCPUs (AMD EPYC).", "test of whether clusters break a slab's bonds, on the learned potential PET-OMat-S v1.0.0 (84 atoms): 155 s on 4 vCPUs (AMD EPYC).", "drawing of a cluster's random starts, 5 runs (81 to 83 atoms): 3 s each on 4 vCPUs (AMD EPYC, Intel Xeon).", "r²SCAN+rVV10 points that relax a cluster (first steps chosen on PET-MAD-S v1.6.0, corrected to them), in the DFT code (81 atoms): 65 s on 8 vCPUs (Intel Xeon).", "PBEsol relaxation of a clean slab, 2 runs (80 atoms): 13 to 35 s each on 16 vCPUs (AMD EPYC).", "rev-vdW-DF2 relaxation of a clean slab, 2 runs (80 atoms): 22 to 52 s each on 16 vCPUs (AMD EPYC).", "r²SCAN+rVV10 single point of a clean slab, with the search for lower states, in the DFT code (80 atoms): 62 s on 16 vCPUs (AMD EPYC).", "r²SCAN+rVV10 states of a free atom in the DFT code (1 atoms): 108 s on 8 vCPUs (AMD EPYC).", "r²SCAN+rVV10 relaxation of a bulk metal in the DFT code (1 atoms): 13 s on 8 vCPUs (AMD EPYC).", "r²SCAN+rVV10 single point of a clean slab, for its band edges, in the DFT code (80 atoms): 10 s on one H200.", "PBEsol single point of a clean slab, with the search for lower states, in the DFT code (80 atoms): 42 s on 16 vCPUs (AMD EPYC).", "PBEsol states of a free atom in the DFT code (1 atoms): 21 s on 8 vCPUs (AMD EPYC).", "PBEsol relaxation of a bulk metal in the DFT code (1 atoms): 9 s on 8 vCPUs (AMD EPYC).", "rev-vdW-DF2 single point of a clean slab, with the search for lower states, in the DFT code (80 atoms): 49 s on 16 vCPUs (AMD EPYC).", "rev-vdW-DF2 states of a free atom in the DFT code (1 atoms): 38 s on 8 vCPUs (AMD EPYC).", "rev-vdW-DF2 relaxation of a bulk metal in the DFT code (1 atoms): 10 s on 8 vCPUs (AMD EPYC).", "HSE06+D3(BJ) single point of a clean slab, with the search for lower states, in the DFT code (80 atoms): 26 s on one H200.", "HSE06+D3(BJ) states of a free atom in the DFT code (1 atoms): 50 s on 8 vCPUs (Intel Xeon).", "HSE06+D3(BJ) single point of a clean slab, for its band edges, in the DFT code (80 atoms): 11 s on one H100."]}